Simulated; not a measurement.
{"interface": "coincidence interface of Cu(111) with Al-terminated wurtzite AlN(0001)", "series": ["Clean interfaces of Cu(111) with liners and caps", "Clean interfaces of conductors with Al-terminated wurtzite AlN(0001)"], "method": "Plane-wave PAW r²SCAN in our DFT code, at 0 K, with a smooth cutoff centred on 510 eV. The cell is a superlattice of 163 atoms and 72 Å², with no vacuum. The wire, Cu, has its own lattice, and its partner is strained to fit. The atoms and the period were relaxed with 3×3 k-points in the plane and 0.25 eV of Gaussian smearing. The works are from single points with 5×5 k-points and 0.2 eV, extrapolated to no smearing, each with a search for lower electronic states, magnetic ones included. The superlattice's k-points are staggered along z on purpose, for which our DFT code can warn of an asymmetric mesh. A parted cell has 13 Å of vacuum and a dipole correction, and was shaken and relaxed, with the atoms at the superlattice's second interface held. No reconstruction of a bare face was searched for. r²SCAN+rVV10, PBEsol and RPBE are single points on those structures, scaled to their own volumes of Cu.", "search": "The learned potentials PET-MAD-XS and PET-MAD proposed forms of a slab, in two independent searches. They made 64 relaxations and 96 short anneals, over translations of one crystal and over the number of Cu atoms at the interface. DFT's low forms then had 8 anneals of 20 ps on another learned potential. The orientation and the partner's termination were chosen, and not searched. The interface was kept sharp, so mixing and reaction weren't tried. r²SCAN relaxed 10 of the forms. The lowest (on the finer mesh, where several were close), or a more symmetric one within 0.03 eV of it, was closed into the superlattice, whose second interface is as cut. That was relaxed again when shaken, and with the potential's likeliest vacancies and extra Cu atoms. Nothing there was over 0.05 eV lower.", "known_errors": "On the same structures of nine interfaces with small repeats and no magnetic metal, two of them with compound wires, VASP's r²SCAN (with rVV10 for one), on other k-points, gave works of separation within 0.05 J/m², and within 1.4%, of our DFT code's. In 12 interfaces with elemental wires that were drawn at random, and in five on SiO2, further anneals of twice the length, from another seed, found no form over 0.05 eV lower. No conductor's thickness was tested. A real liner is often amorphous, off its formula, oxidised or mixed with the wire, and a small cell has no widely spaced misfit dislocations.", "lab_check": "This sort missed its lab check, of works of adhesion. Differences between pairs were off by 1.35 J/m², or 143% of their measured size. Ours was the weakest of the one to three interfaces that we calculated for a pair. Those are at 0 K, and their bare faces can be far more reactive than real ones, while most measurements were made hot.", "works": {"about": "The work of adhesion parts the two materials, and leaves a perfect face of Cu. It's also the work of separation. The last work parts the wire itself, and leaves its 13 nearest atoms in the cell on the partner, in the nearest minimum.", "work_of_adhesion_J_m2": {"r²SCAN": 3.15, "r²SCAN+rVV10": 3.61, "PBEsol": 3.38, "RPBE": 2.52}, "work_of_parting_within_the_wire_J_m2": {"r²SCAN": 2.78, "r²SCAN+rVV10": 3.34, "PBEsol": 2.93, "RPBE": 1.93}, "with_a_thicker_partner": {"about": "The change in r²SCAN's work of adhesion, on the relaxations' mesh, when the partner's middle is repeated and both cells are relaxed again.", "changes": [{"partner_thickness_A": 20.5, "J_m2": 0.07, "percent": 2.4}]}, "weaker_cut_by_the_works_of_separation_and_of_parting": {"within the wire": ["r²SCAN", "r²SCAN+rVV10", "PBEsol", "RPBE"]}}, "r²SCAN": {"surface_cells_of_wire_and_partner": [13, 9], "angle_between_their_shortest_lattice_vectors_deg": 13.9, "wire_strain_percent": 0, "partner_principal_strains_percent": [-2.2, -2.2], "wire_thickness_A": 14.5, "partner_thickness_A": 10.4, "wire_atoms_in_a_full_layer": 13, "wire_atoms_added_at_the_interface": 0, "wires_outer_layers": [{"atoms": 13, "spacing_from_the_partners_first_layer_A": 2.35}], "pairs_across_the_interface": {"Cu-Al": {"shortest_A": 2.49, "within_3.04_A": {"pairs_per_nm2": 26.4, "mean_A": 2.69}}, "Cu-N": {"shortest_A": 2.97}}, "layers": {"the wire's first layer": {"Cu": {"atoms": 13, "range_of_heights_A": 0.2}}, "the partner's first layer": {"Al": {"atoms": 9, "range_of_heights_A": 0.04}}, "the wire's middle": {"Cu": {"atoms": 13}}, "the partner's middle": {"Al": {"atoms": 18}, "N": {"atoms": 18}}}, "work_functions_of_the_bare_faces_eV": {"wire": 4.84}, "sum_of_the_sizes_of_the_atoms_moments_muB": {"joined": 0.0, "parted between the materials": 2.3, "parted within the wire": 0.0}, "with_more_or_fewer_of_the_wires_atoms": {"about": "These are on the relaxations' mesh, with atoms taken from or given to bulk Cu. The search's slabs have only about 8 Å of the wire, with a free face, and could slide and rebuild. The defects began in the wire's first two layers, and were relaxed with the period and the second interface held, so the two can differ.", "lowest_formation_energy_found_in_the_superlattice_eV": {"vacancy": 1.12, "extra atom": 2.27}, "lowest_slab_found_by_atoms_added_eV": {"-1": 1.09, "0": 0.0, "+1": 2.08}}}, "structure": {"about": "The superlattice's repeat, relaxed in r²SCAN, in Å. The interface is at z = 12.42, with the wire below it, and x is the wire's [-101].", "cell": [[8.849, 2.19, 0.0], [-6.321, 6.569, 0.0], [0.0, 0.0, 24.834]], "atoms": ["Cu -5.043 5.852 0.858", "Cu -0.019 1.453 0.858", "Cu 1.279 8.003 0.858", "Cu 6.309 3.600 0.884", "Cu 2.502 1.488 0.884", "Cu 2.577 5.841 0.884", "Cu 5.075 5.822 0.901", "Cu 1.269 3.662 0.901", "Cu 5.043 1.445 0.901", "Cu 3.796 3.643 0.905", "Cu -1.272 3.621 0.938", "Cu -2.538 5.853 0.938", "Cu 0.028 5.833 0.938", "Cu 7.590 2.911 2.952", "Cu 1.265 0.723 2.952", "Cu 2.533 7.295 2.952", "Cu 2.531 2.914 2.969", "Cu 5.059 2.912 2.969", "Cu 3.797 5.103 2.969", "Cu -3.794 5.101 2.971", "Cu 0.007 2.910 2.971", "Cu 0.004 7.297 2.971", "Cu -2.529 2.906 2.978", "Cu -2.529 7.299 2.978", "Cu 1.276 5.103 2.978", "Cu -1.261 5.103 2.989", "Cu 2.532 8.752 5.015", "Cu 1.270 2.182 5.026", "Cu 6.324 2.186 5.026", "Cu 3.793 6.561 5.026", "Cu -3.785 6.564 5.028", "Cu 1.266 6.558 5.028", "Cu -1.264 2.186 5.028", "Cu 3.800 2.186 5.031", "Cu 2.531 4.368 5.031", "Cu 5.056 4.376 5.031", "Cu -2.527 4.375 5.043", "Cu 0.002 4.370 5.043", "Cu -1.258 6.563 5.043", "Cu 1.264 8.018 7.078", "Cu -5.048 5.832 7.078", "Cu 0.001 1.459 7.078", "Cu 2.539 1.458 7.086", "Cu 2.532 5.824 7.086", "Cu 6.316 3.647 7.086", "Cu 3.796 3.643 7.089", "Cu 1.268 3.642 7.100", "Cu 5.060 1.455 7.100", "Cu 5.059 5.832 7.100", "Cu -1.266 3.647 7.117", "Cu -2.519 5.835 7.117", "Cu 0.002 5.826 7.117", "Cu 2.527 7.284 9.112", "Cu 7.583 2.921 9.112", "Cu 1.277 0.724 9.112", "Cu 2.543 2.917 9.150", "Cu 5.051 2.921 9.150", "Cu 3.793 5.091 9.150", "Cu 0.014 2.922 9.157", "Cu -0.009 7.297 9.157", "Cu -3.787 5.089 9.157", "Cu -2.525 7.296 9.171", "Cu 1.271 5.100 9.171", "Cu -2.529 2.912 9.171", "Cu -1.261 5.103 9.215", "Cu 2.532 8.752 11.120", "Cu 1.280 2.162 11.199", "Cu 6.336 2.205 11.199", "Cu 3.770 6.562 11.199", "Cu 1.255 6.582 11.212", "Cu -1.238 2.184 11.212", "Cu -3.800 6.542 11.212", "Cu 3.803 2.179 11.279", "Cu 2.524 4.369 11.279", "Cu 5.060 4.381 11.279", "Cu 0.015 4.371 11.319", "Cu -1.265 6.574 11.319", "Cu -2.533 4.363 11.319", "Al 3.796 3.643 13.575", "Al -0.417 8.010 13.591", "Al 2.965 0.742 13.591", "Al 1.699 5.813 13.591", "Al 0.835 2.918 13.591", "Al 6.724 4.374 13.591", "Al -4.201 4.380 13.591", "Al -1.261 5.103 13.594", "Al 2.532 8.752 13.612", "N 1.271 7.524 14.239", "N -0.430 1.699 14.239", "N -4.624 6.085 14.239", "N 5.477 3.147 14.244", "N 3.384 5.347 14.244", "N 2.526 2.435 14.244", "N 0.422 4.615 14.250", "N -1.680 6.804 14.250", "N -2.524 3.889 14.250", "Al 5.480 3.155 16.147", "Al 3.376 5.345 16.147", "Al 2.531 2.428 16.147", "Al 1.267 7.531 16.149", "Al -0.422 1.699 16.149", "Al -4.628 6.078 16.149", "Al 0.424 4.614 16.151", "Al -1.680 6.806 16.151", "Al -2.527 3.888 16.151", "N 2.532 8.752 16.753", "N 3.796 3.643 16.763", "N -0.418 8.023 16.764", "N -3.364 7.296 16.764", "N 1.690 5.827 16.764", "N 0.847 2.913 16.764", "N 6.740 4.375 16.764", "N 4.638 6.562 16.764", "N -1.261 5.103 16.765", "Al 2.532 8.752 18.659", "Al 3.796 3.643 18.660", "Al -1.261 5.103 18.662", "Al -3.364 7.292 18.666", "Al 1.687 5.830 18.666", "Al 6.744 4.376 18.666", "Al -0.420 8.024 18.667", "Al 0.848 2.914 18.667", "Al 4.638 6.560 18.667", "N 1.265 7.533 19.259", "N -0.419 1.701 19.259", "N -4.628 6.075 19.259", "N 5.476 3.160 19.284", "N 3.373 5.339 19.284", "N 2.538 2.429 19.284", "N 0.419 4.616 19.286", "N -1.679 6.801 19.286", "N -2.522 3.891 19.286", "Al 1.267 7.540 21.163", "Al -0.415 1.695 21.163", "Al -4.635 6.074 21.163", "Al 5.483 3.158 21.188", "Al 3.372 5.347 21.188", "Al 2.532 2.424 21.188", "Al 0.422 4.620 21.188", "Al -1.684 6.802 21.188", "Al -2.521 3.887 21.188", "N 2.532 8.752 21.696", "N -0.419 8.024 21.769", "N 0.848 2.913 21.769", "N 4.638 6.561 21.769", "N -3.369 7.286 21.773", "N 1.684 5.836 21.773", "N -2.098 2.185 21.773", "N 3.796 3.643 21.854", "N -1.261 5.103 21.875", "Cu 2.532 8.752 23.653", "Cu 3.929 6.621 23.657", "Cu 1.150 2.269 23.657", "Cu 6.308 2.039 23.657", "Cu 5.019 4.361 23.672", "Cu 3.806 2.225 23.672", "Cu 2.563 4.343 23.672", "Cu -1.423 2.164 23.677", "Cu -3.725 6.712 23.677", "Cu 1.365 6.432 23.677", "Cu -2.510 4.449 23.751", "Cu -0.070 4.348 23.751", "Cu -1.202 6.512 23.751"]}, "run_times": ["search for the interface's forms with the learned potentials PET-MAD-XS and PET-MAD, 2 runs (124 atoms): 572 to 790 s each on 16 vCPUs (AMD EPYC, Intel Xeon).", "r²SCAN relaxation of a bulk crystal, in our DFT code, 2 runs (4 atoms): 9 to 11 s each on 8 vCPUs (AMD EPYC).", "r²SCAN relaxation, in our DFT code, 5 runs (123 to 124 atoms): 47 to 95 s each on 16 vCPUs (AMD EPYC).", "r²SCAN relaxation, in our DFT code, 16 runs (123 to 164 atoms): 10 to 31 s each on one H200.", "anneals by molecular dynamics, and relaxations with a learned potential, and not DFT, 2 runs (123 to 124 atoms): 446 to 449 s each on one shared H100.", "r²SCAN single point, in our DFT code, 5 runs (124 to 163 atoms): 11 to 86 s each on one H200.", "search for the second interface's translation with the learned potential PET-MAD (163 atoms): 42 s on 8 vCPUs (AMD EPYC).", "search for vacancies and extra atoms with the learned potential PET-MAD (163 atoms): 278 s on 16 vCPUs (AMD EPYC).", "r²SCAN+rVV10 relaxation of a bulk crystal, in our DFT code (4 atoms): 8 s on 8 vCPUs (AMD EPYC).", "r²SCAN+rVV10 single point, in our DFT code, 3 runs (163 atoms): 47 to 88 s each on one H200.", "PBEsol relaxation of a bulk crystal, in our DFT code (4 atoms): 8 s on 8 vCPUs (AMD EPYC).", "PBEsol single point, in our DFT code, 2 runs (163 atoms): 31 to 46 s each on one H100.", "RPBE relaxation of a bulk crystal, in our DFT code (4 atoms): 10 s on 8 vCPUs (AMD EPYC).", "RPBE single point, in our DFT code, 3 runs (163 atoms): 31 to 133 s each on one H200.", "r²SCAN single point, in our DFT code (163 atoms): 130 s on one H100.", "PBEsol single point, in our DFT code (163 atoms): 37 s on one H200.", "r²SCAN relaxation, in our DFT code, 4 runs (163 to 235 atoms): 25 to 520 s each on 32 vCPUs (AMD EPYC)."]}